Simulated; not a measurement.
{"material": "Pnma MoO₃(100) on P-3m1 SrMg₂As₂(0001)", "family": "junctions of semiconductors and insulators", "design": {"substrate": "SrMg2As2", "film": "MoO3", "fit": 1}, "method": "One abrupt interface between two stoichiometric slabs in vacuum, at 0 K, with the film strained to the substrate. Indices are on the axes of each space group's standard setting. Each crystal was relaxed beforehand in r²SCAN+rVV10 in VASP. The learned potential PET-MAD ranked its faces and endings, and with D3 chose the arrangement, and but for magnetic metals and some other magnets set the film's thinning and inner displacements and each slab's far face, which DFT holds as they are. r²SCAN+rVV10 in our DFT code (PAW, 480 eV, dipole correction) relaxed up to 6 Å on each side of the interface, and the same atoms of each slab alone, for up to three pairs of endings. The values are those of the pair with the highest work of separation less the cost of its two cuts, which is the potential's less what the bare slabs gain in DFT. Band edges are those of the unstrained bulk crystals in HSE06, plus any spin–orbit shift from r²SCAN in VASP, lined up by the atoms' potentials in each slab's middle, and followed to the interface along any field there.", "check_against_measurements": {"summary": "The valence offsets were compared with published measurements on 103 pairs, whatever face was measured, and the conduction offsets on 40, many of them derived from measured gaps. They were 0.91 and 0.93 eV off (root mean square). Half of the valence offsets were within 0.38 eV, but 19 missed by over 1 eV, and the worst by 3.9 eV. Sorted afterwards, those with a face that is said to be made neutral by a partly filled plane, or with a warning of a field, did no better than predicting no change, and those with a gap of over 6 eV were about 1.2 eV off. The work and the dipole are unchecked. About a fifth of the library was added after this comparison: most of its magnets, ordered alloys and semimetals, every crystal of over 24 atoms, and those with Pr, Nd or a noble gas.", "properties": {"valence offset": {"bar": "missed, with a mean error in a change of 0.92 eV, against a bar of 0.35 and 1.76 for predicting no change", "least_change_taken_as_resolved": "0.95 eV"}, "conduction offset": {"bar": "missed, with a mean error in a change of 0.70 eV, against a bar of 0.35 and 1.42 for predicting no change", "least_change_taken_as_resolved": "0.95 eV"}}}, "warnings": ["Nothing tests how far the two crystals would react in time, or whether this interface could be grown. Other faces, endings or oxygen contents can give very different values."], "substrate": {"formula": "SrMg2As2", "space_group": "P-3m1", "lattice_lengths_A": [4.402, 4.402, 7.389], "face": "(0001)", "cells_in_the_ending": 1, "outer_planes_before_relaxing": "Mg, As at 0.8 Å, Sr at 2.7 Å", "on_the_relaxed_bare_face": "each element's outermost atom lies at a depth of 0.0 Å for Mg, 0.6 Å for As and 2.6 Å for Sr", "hse06_gap_eV": 1.86, "r2scan_rvv10_gap_without_spin_orbit_coupling_eV": 1.7, "spin_orbit_coupling_included": true, "bare_ionisation_energy_eV": 4.18, "bare_electron_affinity_eV": 2.33}, "film": {"formula": "MoO3", "space_group": "Pnma", "lattice_lengths_A": [13.616, 3.687, 3.901], "face": "(100)", "cells_in_the_ending": 1, "outer_planes_before_relaxing": "O, MoO at 1.8 Å, O at 2.2 Å", "on_the_relaxed_bare_face": "each element's outermost atom lies at a depth of 0.0 Å for O and 1.7 Å for Mo", "note": "The lattice lengths are the unstrained crystal's, and the bare levels the strained film's.", "hse06_gap_eV": 3.2, "r2scan_rvv10_gap_without_spin_orbit_coupling_eV": 2.25, "spin_orbit_coupling_included": true, "bare_ionisation_energy_eV": 9.51, "bare_electron_affinity_eV": 6.31}, "fit": "6 cells of MoO₃(100) on 5 of SrMg₂As₂(0001), with [001] along [1-100], in 83.9 Å² and 219 atoms; the film is strained by −0.5% and −2.3% in the plane and +1.5% along its normal", "values": {"valence_offset_eV": -2.64, "conduction_offset_eV": -1.29, "work_of_separation_J_per_m2": 1.07, "shortest_distance_across_A": 1.97, "interface_dipole_eV": 2.69, "alignment": "staggered (type II), with the lower conduction edge in MoO₃ and the higher valence edge in SrMg₂As₂"}, "standard_errors": {}, "definitions": {"valence_offset_eV": "The film's valence edge less the substrate's.", "conduction_offset_eV": "The film's conduction edge less the substrate's.", "work_of_separation_J_per_m2": "The energy to part the interface into two relaxed slabs, with the film still strained.", "shortest_distance_across_A": "The shortest distance between an atom of the substrate and one of the film.", "interface_dipole_eV": "How far joining raises the film's levels against the substrate's, from where a common vacuum level puts them."}, "search": ["the learned potential PET-MAD, with D3's dispersion, relaxed 32 placings, and has a work of separation of 1.15 J/m² for this one", "SrMg₂As₂ ends, before relaxing and in one cell of its face, in Mg, As at 0.8 Å, Sr at 2.7 Å", "MoO₃ ends, before relaxing and in one cell of its face, in O, MoO at 1.8 Å, O at 2.2 Å"], "other_endings": [], "bonding": "shortest distance across 1.97 Å (O–Mg, the film's atom first); contacts within 1.17 times their covalent radii and 0.7 Å of both atoms' shortest: O–Mg 7.2 per nm² at 1.97–2.10 Å", "structure": {"cell_A": [[0.0, 7.624, 0.0], [-11.005, -3.812, 0.0], [0.0, 0.0, 56.0]], "symbols": "Mg As Sr As Mg Mg As Sr As Mg Mg As Sr As Mg Mg As Sr As Mg Mg As Sr As Mg Mg As Sr As Mg Mg As Sr As Mg Mg As Sr As Mg Mg As Sr As Mg Mg As Sr As Mg Mg As Sr As Mg Mg As Sr As Mg Mg As Sr As Mg Mg As Sr As Mg Mg As Sr As Mg O Mo O O O O Mo O O Mo O O O O Mo O O Mo O O O O Mo O O Mo O O O O Mo O O Mo O O O O Mo O O Mo O O O O Mo O O Mo O O O O Mo O O Mo O O O O Mo O O Mo O O O O Mo O O Mo O O O O Mo O O Mo O O O O Mo O O Mo O O O O Mo O O Mo O O O O Mo O O Mo O O O O Mo O O Mo O O O O Mo O O Mo O O O O Mo O O Mo O O O O Mo O O Mo O O O O Mo O", "substrate_atoms": 75, "positions_from_the_learned_potential_A": [[-6.61, 1.27, 6.94], [-8.81, 2.54, 7.52], [-8.8, 0.0, 9.53], [-6.6, 1.27, 11.45], [-8.8, 2.54, 12.26], [-6.6, 1.27, 14.16], [-8.8, 2.54, 14.96], [-8.8, -0.0, 16.9], [-6.6, 1.27, 18.84], [-8.8, 2.54, 19.65], [-6.6, 1.27, 21.55], [-8.8, 2.54, 22.3], [-8.81, 0.04, 24.35], [-6.59, 1.28, 26.16], [-8.83, 2.67, 27.34], [-2.21, 1.27, 6.94], [-4.4, 2.54, 7.52], [-4.4, 0.0, 9.53], [-2.2, 1.27, 11.45], [-4.4, 2.54, 12.26], [-2.2, 1.27, 14.16], [-4.4, 2.54, 14.96], [-4.4, -0.0, 16.9], [-2.2, 1.27, 18.84], [-4.4, 2.54, 19.65], [-2.2, 1.27, 21.55], [-4.4, 2.54, 22.31], [-4.41, 0.01, 24.3], [-2.17, 1.25, 26.06], [-4.31, 2.57, 26.99], [-4.41, 5.09, 6.94], [-6.61, -1.27, 7.52], [-6.6, 3.82, 9.53], [-4.4, 5.08, 11.45], [-6.6, -1.27, 12.26], [-4.4, 5.08, 14.16], [-6.6, -1.27, 14.96], [-6.6, 3.81, 16.9], [-4.4, 5.08, 18.84], [-6.6, -1.27, 19.65], [-4.4, 5.08, 21.55], [-6.61, -1.27, 22.31], [-6.62, 3.79, 24.31], [-4.43, 5.08, 26.06], [-6.63, -1.28, 26.96], [-8.81, -2.54, 6.94], [-0.0, 2.54, 7.52], [-11.0, -3.81, 9.53], [-8.8, -2.54, 11.45], [-0.0, 2.54, 12.26], [-8.8, -2.54, 14.16], [-0.0, 2.54, 14.96], [0.0, 0.0, 16.9], [-8.8, -2.54, 18.84], [-0.0, 2.54, 19.65], [-8.8, -2.54, 21.55], [-11.0, -1.27, 22.31], [-10.99, 3.78, 24.31], [-8.8, -2.57, 26.07], [-10.97, -1.28, 26.94], [-0.0, 5.09, 6.94], [-2.2, 6.36, 7.52], [-2.2, 3.82, 9.53], [-0.0, 5.08, 11.45], [-2.2, 6.35, 12.26], [-0.0, 5.08, 14.16], [-2.2, 6.35, 14.96], [-2.2, 3.81, 16.9], [-0.0, 5.08, 18.84], [-2.2, 6.35, 19.65], [-0.0, 5.08, 21.55], [-2.2, 6.35, 22.31], [-2.19, 3.83, 24.3], [-0.02, 5.1, 26.17], [-2.3, 6.37, 27.03], [-5.15, 2.88, 49.06], [-5.15, 3.0, 47.4], [-5.16, 4.74, 47.14], [-6.99, 2.74, 46.85], [-5.16, -1.03, 44.97], [-6.99, 4.61, 44.7], [-6.98, -1.28, 44.43], [-6.98, -1.17, 42.76], [-5.14, 4.56, 42.15], [-5.14, 4.43, 40.48], [-5.14, -1.13, 40.22], [-6.98, 4.68, 39.94], [-5.14, 4.68, 38.08], [-6.98, 2.86, 37.79], [-6.98, 4.94, 37.53], [-6.98, 4.8, 35.86], [-5.14, 2.89, 35.23], [-5.14, 2.99, 33.58], [-5.13, 4.75, 33.28], [-6.95, 2.76, 32.95], [-5.12, -1.04, 31.06], [-7.01, 4.62, 30.88], [-6.96, -1.27, 30.65], [-6.9, -1.2, 28.92], [-5.15, -0.93, 49.06], [-5.15, -0.81, 47.4], [-5.16, 0.93, 47.14], [-6.99, -1.07, 46.85], [-5.16, 2.79, 44.97], [-6.99, 0.8, 44.7], [-6.98, 2.53, 44.43], [-6.98, 2.65, 42.76], [-5.14, 0.74, 42.15], [-5.14, 0.61, 40.48], [-5.14, 2.69, 40.22], [-6.98, 0.87, 39.94], [-5.14, 0.87, 38.08], [-6.98, -0.95, 37.79], [-6.98, 1.12, 37.53], [-6.98, 0.99, 35.86], [-5.14, -0.92, 35.23], [-5.13, -0.82, 33.57], [-5.12, 0.93, 33.27], [-6.96, -1.03, 32.94], [-5.19, 2.8, 30.95], [-6.97, 0.81, 30.74], [-7.03, 2.56, 30.61], [-7.41, 2.79, 28.94], [-8.82, 2.88, 49.06], [-8.82, 3.0, 47.4], [-8.83, -2.88, 47.14], [-10.66, 2.74, 46.85], [-8.82, -1.03, 44.97], [-10.66, -3.02, 44.7], [-10.65, -1.28, 44.43], [-10.65, -1.17, 42.76], [-8.81, 4.56, 42.15], [-8.81, 4.43, 40.48], [-8.81, -1.13, 40.22], [-10.64, -2.94, 39.94], [-8.81, -2.95, 38.08], [-10.65, 2.86, 37.79], [-10.65, -2.69, 37.53], [-10.65, -2.82, 35.86], [-8.8, 2.89, 35.23], [-8.81, 3.0, 33.57], [-8.81, -2.87, 33.29], [-10.65, 2.75, 32.98], [-8.8, -0.99, 31.11], [-10.61, -3.0, 30.9], [-10.64, -1.27, 30.62], [-10.63, -1.22, 28.9], [-8.82, -0.93, 49.06], [-8.82, -0.81, 47.4], [-8.83, 0.93, 47.14], [-10.66, -1.07, 46.85], [-8.82, 2.79, 44.97], [-10.66, 0.8, 44.7], [-10.65, 2.53, 44.43], [-10.65, 2.65, 42.76], [-8.81, 0.74, 42.15], [-8.81, 0.61, 40.48], [-8.81, 2.69, 40.22], [-10.64, 0.87, 39.94], [-8.81, 0.87, 38.08], [-10.65, -0.95, 37.79], [-10.65, 1.12, 37.53], [-10.65, 0.99, 35.86], [-8.8, -0.92, 35.23], [-8.81, -0.82, 33.57], [-8.8, 0.93, 33.31], [-10.66, -1.02, 32.94], [-8.81, 2.76, 31.28], [-10.66, 0.81, 30.74], [-10.6, 2.57, 30.65], [-10.28, 2.82, 28.97], [-1.49, 6.69, 49.06], [-1.49, 6.81, 47.4], [-1.49, 0.93, 47.14], [-3.32, -1.07, 46.85], [-1.49, 2.79, 44.97], [-3.32, 0.8, 44.7], [-3.32, 2.53, 44.43], [-3.32, 2.65, 42.76], [-1.47, 0.74, 42.15], [-1.47, 0.61, 40.48], [-1.47, 2.69, 40.22], [-3.31, 0.87, 39.94], [-1.47, 0.87, 38.08], [-3.31, -0.95, 37.79], [-3.31, 1.12, 37.53], [-3.31, 0.99, 35.86], [-1.47, 6.7, 35.23], [-1.47, 6.8, 33.57], [-1.47, 0.94, 33.28], [-3.3, -1.01, 32.91], [-1.49, 2.77, 30.94], [-3.33, 0.93, 30.76], [-3.34, 3.0, 30.54], [-3.5, 2.85, 28.82], [-1.49, 2.88, 49.06], [-1.49, 3.0, 47.4], [-1.49, 4.74, 47.14], [-3.32, 2.74, 46.85], [-1.49, 6.6, 44.97], [-3.32, 4.61, 44.7], [-3.32, 6.35, 44.43], [-3.32, 6.46, 42.76], [-1.47, 4.56, 42.15], [-1.47, 4.43, 40.48], [-1.47, 6.5, 40.22], [-3.31, 4.68, 39.94], [-1.47, 4.68, 38.08], [-3.31, 2.86, 37.79], [-3.31, 4.94, 37.53], [-3.31, 4.8, 35.86], [-1.47, 2.89, 35.23], [-1.48, 2.99, 33.58], [-1.49, 4.74, 33.28], [-3.32, 2.81, 32.9], [-1.43, 6.62, 31.1], [-3.29, 4.74, 30.76], [-3.27, -0.82, 30.61], [-3.05, -0.99, 28.9]], "relaxed_positions_A": [[-6.61, 1.27, 6.94], [-8.81, 2.54, 7.52], [-8.8, 0.0, 9.53], [-6.6, 1.27, 11.45], [-8.8, 2.54, 12.26], [-6.6, 1.27, 14.16], [-8.8, 2.54, 14.96], [-8.8, 0.0, 16.9], [-6.6, 1.27, 18.84], [-8.8, 2.54, 19.65], [-6.6, 1.27, 21.55], [-8.8, 2.54, 22.33], [-8.81, 0.03, 24.37], [-6.58, 1.28, 26.26], [-8.8, 2.75, 27.56], [-2.21, 1.27, 6.94], [-4.4, 2.54, 7.52], [-4.4, 0.0, 9.53], [-2.2, 1.27, 11.45], [-4.4, 2.54, 12.26], [-2.2, 1.27, 14.16], [-4.4, 2.54, 14.96], [-4.4, 0.0, 16.9], [-2.2, 1.27, 18.84], [-4.4, 2.54, 19.65], [-2.2, 1.27, 21.55], [-4.4, 2.54, 22.33], [-4.4, -0.01, 24.31], [-2.18, 1.25, 26.16], [-4.31, 2.59, 27.18], [-4.41, 5.09, 6.94], [-6.61, -1.27, 7.52], [-6.6, 3.82, 9.53], [-4.4, 5.08, 11.45], [-6.6, -1.27, 12.26], [-4.4, 5.08, 14.16], [-6.6, -1.27, 14.96], [-6.6, 3.81, 16.9], [-4.4, 5.08, 18.84], [-6.6, -1.27, 19.65], [-4.4, 5.08, 21.55], [-6.61, -1.27, 22.34], [-6.63, 3.78, 24.32], [-4.44, 5.06, 26.17], [-6.62, -1.26, 27.11], [-8.81, -2.54, 6.94], [-0.0, 2.54, 7.52], [-11.0, -3.81, 9.53], [-8.8, -2.54, 11.45], [0.0, 2.54, 12.26], [-8.8, -2.54, 14.16], [0.0, 2.54, 14.96], [0.0, 0.0, 16.9], [-8.8, -2.54, 18.84], [0.0, 2.54, 19.65], [-8.8, -2.54, 21.55], [-11.0, -1.27, 22.34], [-10.99, 3.79, 24.33], [-8.81, -2.57, 26.2], [-11.0, -1.26, 27.11], [-0.0, 5.09, 6.94], [-2.2, 6.36, 7.52], [-2.2, 3.82, 9.53], [0.0, 5.08, 11.45], [-2.2, 6.35, 12.26], [0.0, 5.08, 14.16], [-2.2, 6.35, 14.96], [-2.2, 3.81, 16.9], [0.0, 5.08, 18.84], [-2.2, 6.35, 19.65], [0.0, 5.08, 21.55], [-2.2, 6.35, 22.33], [-2.21, 3.8, 24.31], [-0.05, 5.09, 26.25], [-2.3, 6.4, 27.18], [-5.15, 2.85, 49.17], [-5.15, 2.97, 47.51], [-5.16, 4.71, 47.25], [-6.99, 2.72, 46.96], [-5.16, -1.06, 45.08], [-6.99, 4.58, 44.81], [-6.99, -1.31, 44.54], [-6.99, -1.2, 42.87], [-5.14, 4.53, 42.26], [-5.14, 4.4, 40.59], [-5.14, -1.16, 40.33], [-6.98, 4.65, 40.05], [-5.14, 4.65, 38.19], [-6.98, 2.83, 37.9], [-6.98, 4.91, 37.64], [-6.98, 4.77, 35.97], [-5.14, 2.86, 35.34], [-5.14, 2.98, 33.68], [-5.13, 4.74, 33.42], [-6.97, 2.77, 33.11], [-5.11, -1.02, 31.23], [-6.96, 4.69, 30.99], [-6.96, -0.95, 30.76], [-6.92, -1.13, 29.05], [-5.15, -0.96, 49.17], [-5.15, -0.84, 47.51], [-5.16, 0.9, 47.25], [-6.99, -1.1, 46.96], [-5.16, 2.76, 45.08], [-6.99, 0.77, 44.81], [-6.99, 2.5, 44.54], [-6.99, 2.62, 42.87], [-5.14, 0.72, 42.26], [-5.14, 0.58, 40.59], [-5.14, 2.66, 40.33], [-6.98, 0.84, 40.05], [-5.14, 0.84, 38.19], [-6.98, -0.98, 37.9], [-6.98, 1.09, 37.64], [-6.98, 0.96, 35.97], [-5.14, -0.95, 35.34], [-5.13, -0.84, 33.67], [-5.12, 0.92, 33.43], [-6.96, -1.02, 33.08], [-5.16, 2.76, 31.26], [-6.97, 0.88, 30.87], [-7.01, 2.88, 30.76], [-7.34, 2.86, 29.07], [-8.82, 2.85, 49.17], [-8.82, 2.97, 47.51], [-8.83, -2.91, 47.25], [-10.66, 2.72, 46.96], [-8.82, -1.06, 45.08], [-10.66, -3.04, 44.81], [-10.65, -1.31, 44.54], [-10.65, -1.2, 42.87], [-8.81, 4.53, 42.26], [-8.81, 4.4, 40.59], [-8.81, -1.16, 40.33], [-10.64, -2.97, 40.05], [-8.81, -2.98, 38.19], [-10.65, 2.83, 37.9], [-10.65, -2.72, 37.64], [-10.65, -2.85, 35.97], [-8.81, 2.86, 35.34], [-8.81, 2.98, 33.68], [-8.81, -2.88, 33.43], [-10.64, 2.77, 33.11], [-8.81, -1.01, 31.26], [-10.66, -2.94, 30.98], [-10.65, -0.94, 30.76], [-10.69, -1.13, 29.05], [-8.82, -0.96, 49.17], [-8.82, -0.84, 47.51], [-8.83, 0.9, 47.25], [-10.66, -1.1, 46.96], [-8.82, 2.76, 45.08], [-10.66, 0.77, 44.81], [-10.65, 2.5, 44.54], [-10.65, 2.62, 42.87], [-8.81, 0.72, 42.26], [-8.81, 0.58, 40.59], [-8.81, 2.66, 40.33], [-10.64, 0.84, 40.05], [-8.81, 0.84, 38.19], [-10.65, -0.98, 37.9], [-10.65, 1.09, 37.64], [-10.65, 0.96, 35.97], [-8.81, -0.95, 35.34], [-8.81, -0.83, 33.67], [-8.8, 0.92, 33.43], [-10.65, -1.02, 33.08], [-8.81, 2.78, 31.39], [-10.65, 0.88, 30.86], [-10.59, 2.89, 30.76], [-10.26, 2.86, 29.07], [-1.49, 6.66, 49.17], [-1.49, 6.78, 47.51], [-1.49, 0.9, 47.25], [-3.32, -1.1, 46.96], [-1.49, 2.76, 45.08], [-3.32, 0.77, 44.81], [-3.32, 2.5, 44.54], [-3.32, 2.62, 42.87], [-1.47, 0.72, 42.26], [-1.47, 0.58, 40.59], [-1.47, 2.66, 40.33], [-3.31, 0.84, 40.05], [-1.48, 0.84, 38.19], [-3.31, -0.98, 37.9], [-3.31, 1.09, 37.64], [-3.31, 0.96, 35.97], [-1.47, 6.67, 35.34], [-1.47, 6.79, 33.68], [-1.47, 0.92, 33.42], [-3.3, -1.05, 33.07], [-1.5, 2.78, 31.24], [-3.29, 0.84, 30.91], [-3.34, 2.63, 30.74], [-3.53, 2.75, 29.02], [-1.49, 2.85, 49.17], [-1.49, 2.97, 47.51], [-1.49, 4.71, 47.25], [-3.32, 2.72, 46.96], [-1.49, 6.57, 45.08], [-3.32, 4.58, 44.81], [-3.32, 6.32, 44.54], [-3.32, 6.43, 42.87], [-1.47, 4.53, 42.26], [-1.47, 4.4, 40.59], [-1.47, 6.47, 40.33], [-3.31, 4.65, 40.05], [-1.48, 4.65, 38.19], [-3.31, 2.83, 37.9], [-3.31, 4.91, 37.64], [-3.31, 4.77, 35.97], [-1.47, 2.86, 35.34], [-1.48, 2.98, 33.67], [-1.48, 4.73, 33.43], [-3.31, 2.76, 33.07], [-1.44, 6.57, 31.26], [-3.31, 4.65, 30.91], [-3.26, -1.19, 30.74], [-3.08, -1.07, 29.02]], "largest_force_eV_per_A": 0.1}, "run_times": ["structure search with the learned potential PET-MAD and D3 (219 atoms): 881 s on 16 vCPUs (Intel Xeon).", "r²SCAN+rVV10 potentials and edges of a bulk crystal in our DFT code, 2 runs (5 to 16 atoms): 5 to 6 s each on 16 vCPUs (AMD EPYC).", "HSE06 band edges of a bulk crystal in our DFT code, 2 runs (5 to 16 atoms): 12 to 13 s each on 16 vCPUs (AMD EPYC, Intel Xeon).", "r²SCAN+rVV10 relaxation of a slab in our DFT code, 3 runs (75 to 219 atoms): 38 to 1,954 s each on 16 vCPUs (AMD EPYC).", "r²SCAN+rVV10 single point of a slab in our DFT code, 3 runs (75 to 219 atoms): 47 to 425 s each on 16 vCPUs (AMD EPYC, Intel Xeon)."]}